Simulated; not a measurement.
{"series": "Pairs of N on a site of C with a defect between the sites in 4H-SiC, at the charge +1", "what_changes": "the partner", "about": "These values are gathered from the members' own records, and the series may have further members that aren't given here. A pair of members is compared in the methods that have both. The methods disagree on it if two put it in opposite orders, each by more than any stated margin, and it's otherwise too close to tell if one is within that margin. Signs are counted likewise. A percentage is null where the mean size is within the margin. Agreement between methods doesn't show that they're right.", "quantities": [{"quantity": "the relaxation volume with the Fermi level tied to the conduction band's edge, in Å³", "methods_and_checks": ["Plane-wave PAW DFT, from supercells' stresses, with each method on its own lattice. Against measurements, and as a share of their mean size, HSE06 missed the volumes of 12 dopants in Si, Ge, GaAs and diamond by 20% on average, the pressure shifts of 16 levels in Si, Ge, GaAs and InP by 19%, and the traceless dipoles of 6 defects in Si and diamond by 26%, with every clear sign right. Most of those levels' shifts are largely the band's own. No other host was checked, and so no oxide or nitride."], "members": [{"member": "an interstitial N", "HSE06": 8.5, "DD-r²SCAN": 8.6, "r²SCAN": 8.8}, {"member": "an interstitial O", "HSE06": 7.1, "DD-r²SCAN": 7.3, "r²SCAN": 7.5}], "agreement": {"margin": 0.7, "all methods": {"on_each_member's_sign": {"agree": 2, "disagree": 0}, "on_each_pair's_order": {"agree": 1, "disagree": 0}}, "DD-r²SCAN against HSE06": {"on_each_member's_sign": {"agree": 2, "disagree": 0}, "on_each_pair's_order": {"agree": 1, "disagree": 0}, "mean_difference": 0.15, "mean_absolute_difference_as_percent_of_the_mean_size": 1.9, "mean_absolute_difference_in_changes_between_members_as_percent_of_their_mean_size": 7.1}, "r²SCAN against HSE06": {"on_each_member's_sign": {"agree": 2, "disagree": 0}, "on_each_pair's_order": {"agree": 1, "disagree": 0}, "mean_difference": 0.35, "mean_absolute_difference_as_percent_of_the_mean_size": 4.5, "mean_absolute_difference_in_changes_between_members_as_percent_of_their_mean_size": 7.1}}}]}